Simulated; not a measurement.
{"reaction": "Ir(MeCp)(cod) + HCOOH → Ir(HCOO)(cod) + MeCpH", "what": "Protolysis in the gas: the HCOO of HCOOH takes the place of MeCp on Ir, and that leaves with its H.", "abbreviations": {"MeCpH": "1-methylcyclopentadiene, C6H8", "MeCp": "methylcyclopentadienyl, C6H7", "cod": "1,5-cyclooctadiene, C8H12", "HCOO": "formate"}, "about": "One reaction of two uncharged molecules in the gas. The first is a precursor for atomic layer or chemical vapour deposition, a fragment of one or the product of its earlier exchanges, and the other a co-reactant, etchant, by-product or radical that it may meet. Such reactions run where doses overlap, and are only analogues of those on a surface. The reaction was listed by rule, so the same pair may react faster in another way, and its molecules may never have been made. Each is taken as a monomer, though some, such as BH3 and many of Al's, dimerise. Formulas show which atoms are joined, and no multiple bonds.", "method": {"program": "PySCF 2.15.1, in Gaussian basis sets with density fitting. Elements beyond Kr have scalar-relativistic core potentials, and lighter ones no relativity.", "search": "The learned potential OrbMol-v2 searched each molecule's shapes, conformers and spins. It sought the path from random guesses with the bonds half made, and by drawing the free molecules together, and followed each saddle down on both sides. Isomers of one complex are taken to interconvert freely.", "structures": "The lowest few forms of each molecule and the lowest path's saddles were relaxed in ωB97X-D3(BJ), in def2-TZVP with def2-SVP on C and H. So were that path's intermediates, and the reactants' complex and the deepest one where the potential binds them by over 34 kJ/mol, in one whole spin. That functional also gave the harmonic vibrations (by finite differences), the dipoles, the Mayer bond orders and the Hirshfeld charges, whose free atoms are spherical, spin-restricted Hartree–Fock ones.", "energies": "Single points on those structures in def2-TZVPD, with no counterpoise correction. ωB97M-V is the main method, and each molecule has the spin that is lowest in it. Open shells are unrestricted, and so is a singlet saddle, pair's complex or molecule with a partly filled d shell, where ωB97X-D3(BJ) finds that lower. Those states were tested for stability only in that functional, from which the others start. The d⁰ molecules of Cr, Ru and Os were tested too, unless a doubt says otherwise, but are taken as open shells only where all four functionals prefer that by 8 kJ/mol or more, since exact exchange favours it. Other singlet molecules are restricted and untested. r²SCAN has no exact exchange, and usually puts barriers too low. Spin–orbit coupling is left out, but for the levels of free O, OH and halogen atoms, which are from separate first-order PBE0 runs in our DFT code.", "thermal_terms": "Ideal gases at 1 bar, of rigid rotors with unscaled harmonic vibrations, each in one conformer. The entropy of modes under about 100 cm⁻¹ is damped by Grimme's formula. All the methods share these terms.", "rates": "Transition-state theory from the free reactants over each saddle, with Eckart's tunnelling. That is in series with their meeting, as hard spheres 5 Å across, and with the products' parting, by detailed balance with such a meeting (or for a single product, with its falling apart at kT/h). They're forward rates, in the limit of high pressure, with any complex in a steady state. An error of 10 kJ/mol changes one eightfold at 300 °C. The shared entropies' error can be tenfold too, and isn't in the spread."}, "known_errors": ["Against measurements on small molecules, ωB97M-V missed three of our five marks. Its reaction enthalpies are off by 7 kJ/mol on average (8%) in 27 cases with no transition metal, which passed, and by 20 (24%) in 14 with one, which missed. Its 16 rates of abstraction are off threefold on average, which passed. Its 12 other rates are off twentyfold, and their changes between like cases by 106%, which missed. The worst are its only two of transition metals: Ti(NMe2)4 with NH3 is ten million times too slow, for no known reason, and Fe(CO)4 with H2, which changes spin, 20,000 times too fast. Its 20 activation energies are off by 7 kJ/mol (42%), which missed. In that order CCSD(T), which lacks that Ti case, is off by 6%, 16%, elevenfold, eightfold and 21%. Four more cases have no calculated rate. Nearly all the rates are of silanes and germanes, and none is of Mo, W, Ru, Rh or Ir, nor of an exchange between centres, a silylation, an addition to an oxo or a transfer of O.", "In 47 random cases with a rate, most of them small, a separate search from other random starts gave one over ten times higher in 1 (2%), by 300,000 times, and over ten times lower in 2.", "DFT refines only the potential's lowest saddle for a stage, unless that fails. "], "molecules": {"Ir(MeCp)(cod)": {"spin": "singlet", "reacting_bonds": ["Ir–C 2.20 Å, order 0.47; summed over that group's 5 donor atoms, 1.95"], "charges_e": ["Ir +0.19"], "dipole_D": 1.23, "symmetry_number": 1}, "HCOOH": {"spin": "singlet", "reacting_bonds": ["H–O 0.97 Å, order 0.95"], "dipole_D": 1.52, "symmetry_number": 1}, "Ir(HCOO)(cod)": {"spin": "singlet", "reacting_bonds": ["Ir–O 2.15 Å, order 0.39; summed over that group's 2 donor atoms, 0.79"], "charges_e": ["Ir +0.23"], "dipole_D": 1.42, "symmetry_number": 2}, "MeCpH": {"spin": "singlet", "reacting_bonds": ["H–C 1.11 Å, order 0.92"], "dipole_D": 0.74, "symmetry_number": 1}}, "reaction_enthalpy_at_298_K_kJ_mol": {"ωB97M-V": 92.9, "PBE0-D3(BJ)": 94.3, "r²SCAN-D4": 72.3, "range": "22.0 kJ/mol, 25% of their mean size", "signs": "agree"}, "of_which_zero_point_kJ_mol": -3.1, "reaction_entropy_at_298_K_J_mol_K": 16.3, "ωB97M-V_reaction_free_energy_at_1_bar_kJ_mol": {"100 °C": 86.7, "200 °C": 84.9, "300 °C": 83.1, "400 °C": 81.3}, "paths": [{"whole_spin": "singlet", "tries": 208, "path": "The lowest found. A lower one may exist.", "stages": [{"saddle_between": "the reactants' complex and the products' complex, by descents on the potential, whose saddle is like this one", "imaginary_mode_cm-1": "1492i", "enthalpy_over_the_free_reactants_at_298_K_kJ_mol": {"ωB97M-V": 116.4, "PW6B95-D3(BJ)": 111.9, "PBE0-D3(BJ)": 99.6, "r²SCAN-D4": 71.2, "range": "45.2 kJ/mol, 45% of their mean size", "signs": "agree"}, "of_which_zero_point_kJ_mol": -10.9, "entropy_at_298_K_J_mol_K": -175.0, "parting": ["Ir–C 2.29 Å, order 0.41; summed over that group's 5 donor atoms, 0.80", "H–O 1.23 Å, order 0.45"], "forming": ["Ir–O 2.13 Å, order 0.31; summed over that group's 2 donor atoms, 0.33", "H–C 1.40 Å, order 0.45"], "charge_on_the_first_reactants_atoms_e": 0.05, "structure_Å": "Ir 0.00 0.00 0.00; C -3.21 0.62 -3.56; H -3.13 -0.25 -4.24; H -3.58 1.47 -4.15; H -3.99 0.39 -2.81; C -1.90 0.93 -2.91; C -1.66 2.05 -2.02; H -2.19 3.01 -2.10; C -0.29 1.97 -1.60; H 0.25 2.76 -1.08; C 0.27 0.78 -2.13; H 1.34 0.59 -2.24; C -0.75 0.16 -2.95; H -0.63 -0.79 -3.49; C 2.07 -0.31 0.17; H 2.50 -0.46 -0.83; C 1.73 1.03 0.52; H 1.98 1.80 -0.22; C 1.67 1.56 1.94; H 2.68 1.74 2.34; H 1.17 2.54 1.90; C 0.86 0.63 2.87; H 1.52 -0.08 3.38; H 0.39 1.23 3.66; C -0.22 -0.12 2.09; H -1.25 0.16 2.34; C -0.02 -1.42 1.55; H -0.92 -2.04 1.43; C 1.27 -2.21 1.63; H 1.42 -2.61 2.65; H 1.17 -3.07 0.96; C 2.47 -1.37 1.19; H 3.24 -2.02 0.75; H 2.95 -0.88 2.05; O -2.03 -0.63 -0.19; C -3.09 0.01 0.01; H -3.98 -0.58 0.32; O -3.26 1.25 -0.12; H -2.41 1.66 -0.90"}], "lowest_complexes_found": [{"what": "the reactants' complex", "enthalpy_over_the_free_reactants_at_298_K_kJ_mol": {"ωB97M-V": -37.8, "PW6B95-D3(BJ)": -35.6, "PBE0-D3(BJ)": -36.8, "r²SCAN-D4": -37.9, "range": "2.3 kJ/mol, 6% of their mean size", "signs": "agree"}, "entropy_at_298_K_J_mol_K": -162.5, "parting": ["Ir–C 2.20 Å, order 0.47; summed over that group's 5 donor atoms, 1.95", "H–O 0.99 Å, order 0.85"], "forming": ["Ir–O 3.49 Å, order 0.00", "H–C 2.69 Å, order 0.03"], "charge_on_the_first_reactants_atoms_e": 0.05}]}], "rates": {"°C": [100, 200, 300, 400], "log10_rate_constant_cm3_per_molecule_and_s": {"ωB97M-V": [-31.3, -28.0, -25.8, -24.2], "PBE0-D3(BJ)": [-29.3, -26.3, -24.4, -23.0], "r²SCAN-D4": [-25.6, -23.4, -21.9, -20.8], "range": [5.7, 4.6, 3.9, 3.4]}, "ωB97M-V_log10_chance_per_collision": [-21.9, -18.6, -16.4, -14.8], "ωB97M-V_limited_at_300_°C_by": "a saddle", "ωB97M-V_tunnelling_factor_at_the_highest_saddle": [4.0, 2.4, 1.8, 1.5]}, "doubts": ["Some of these results are doubtful; see the notes after them."], "notes_on_the_results": {"doubts": ["Ir(HCOO)(cod) didn't converge in PW6B95-D3(BJ).", "On the potential the singlet saddle's descent towards the reactants stops in a strained form, about 104 kJ/mol over them. The way between the two wasn't sought, so the barrier may be higher."]}, "run_times": ["search over shapes, conformers and spins, with the learned potential OrbMol-v2, 2 runs (25 to 34 atoms): 148 to 182 s each on 16 vCPUs (AMD EPYC, Intel Xeon).", "ωB97X-D3(BJ) relaxations and vibrations, and single points in four functionals, in PySCF, 2 runs (25 to 34 atoms): 3,531 to 7,459 s each on 16 vCPUs (AMD EPYC, Intel Xeon).", "search over shapes, conformers and spins, with the learned potential OrbMol-v2, 2 runs (5 to 14 atoms): 21 to 27 s each on 4 vCPUs (AMD EPYC).", "ωB97X-D3(BJ) relaxations and vibrations, and single points in four functionals, in PySCF, 2 runs (5 to 14 atoms): 63 to 354 s each on 4 vCPUs (AMD EPYC).", "search for a reaction's path, with the learned potential OrbMol-v2, 2 runs (39 atoms): 4,353 to 5,268 s each on 16 vCPUs (AMD EPYC).", "ωB97X-D3(BJ) saddle search and vibrations, and single points in four functionals, in PySCF (39 atoms): 8,385 s on 16 vCPUs (AMD EPYC).", "ωB97X-D3(BJ) relaxation of a complex, its vibrations, and single points in four functionals, in PySCF (39 atoms): 10,415 s on 16 vCPUs (AMD EPYC)."]}